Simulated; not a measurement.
{"formula": "RbCdGeP2", "space_group": "P-1", "property": "effective masses", "method": {"name": "r²SCAN+rVV10 without spin–orbit coupling or phonons, as the bare bands' conductivity masses, averaged over each edge's carriers at 300 K", "program": "The DFT code and BoltzTraP2 26.3.1", "known_error": "In our tests against HSE06 with spin–orbit coupling, r²SCAN's mean masses were 8% off for the electrons of 12 semiconductors and 13% off for the holes of nine, which were mostly too light."}, "notes": ["A carrier's mass is the harmonic mean over directions.", "The distance to the next band is the least at one k-point, among the states within 0.1 eV of the edge.", "Coordinates of k are in the reciprocal axes of the conventional cell.", "The remaining notes are on the crystal's structure and ground state.", "The gap in r²SCAN+rVV10 is typically 20 to 30% too narrow, by our tests."], "structure": {"cell": {"a": 8.13, "b": 8.309, "c": 8.505, "alpha": 70.54, "beta": 75.58, "gamma": 73.44}, "sites": [["Rb", "2i", 0.0473, 0.2335, 0.1798], ["Rb", "2i", 0.0575, 0.1957, 0.6909], ["Cd", "2i", 0.4664, 0.8183, 0.6697], ["Cd", "2i", 0.4939, 0.8997, 0.1908], ["Ge", "2i", 0.3438, 0.5509, 0.5257], ["Ge", "2i", 0.457, 0.5883, 0.1001], ["P", "2i", 0.2687, 0.4479, 0.3308], ["P", "2i", 0.2683, 0.8591, 0.4639], ["P", "2i", 0.287, 0.4056, 0.8144], ["P", "2i", 0.3102, 0.8695, 0.9637]], "relaxed_in": "r²SCAN+rVV10", "starting_structure": "a guess, made by putting other elements into another crystal's structure, and relaxing or resizing it with learned potentials"}, "values": {"electron_mass_mₑ": 0.69, "electron_masses_by_direction_mₑ": {"at 3° from [01−1]": 0.37, "at 25° from [1−1−1]": 1.0, "at 6° from [111]": 1.5}, "electron_density_of_states_mass_mₑ": 0.83, "effective_density_of_conduction_states_at_300_K_per_cm3": 1.9e+19, "conduction_bottom_at": "Γ", "distance_to_the_next_conduction_band_eV": 0.52, "hole_mass_mₑ": 1.0, "hole_masses_by_direction_mₑ": {"at 17° from the normal to the ab plane": 0.47, "at 12° from b": 1.3, "at 2° from the normal to the bc plane": 19}, "hole_density_of_states_mass_mₑ": 1.8, "effective_density_of_valence_states_at_300_K_per_cm3": 6.2e+19, "valence_top_at": "zone-boundary point k = (0, 0.5, 0)", "distance_to_the_next_valence_band_eV": 0.34}, "ground_state": {"method": "r²SCAN+rVV10", "program": "dft", "energy_above_hull_meV_per_atom": 0, "magnetic_order": "none"}, "run_times": {"this_property": ["r²SCAN+rVV10 single point with band energies, 5 runs (20 atoms, 3×3×3 k-mesh): from 17 s (bands at 296 k-points) to 53 s (bands at 320 k-points) on 16 vCPUs, summing to 2.7 min.", "BoltzTraP2, band interpolation and Boltzmann transport (20 atoms, 3 bands, 587 irreducible k-points): 7 s on 4 vCPUs (Intel Xeon).", "Together these used 43 vCPU-minutes."]}}